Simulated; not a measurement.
{"formula": "Pd3PtSi4", "space_group": "Pm", "property": "orbital make-up of the electronic states", "method": {"name": "r²SCAN, with Löwdin's projections of the states", "program": "our DFT code", "known_error": "In our tests on 61 crystals, our DFT code and VASP agreed within 0.05 eV on a centre and 1 point on a share nine times in ten, but another choice of orbitals often changes a share by 10 to 60% of itself, and typically moves a centre by 0.1 eV, or by 0.3 for an early metal's d and 0.7 for a metal's p."}, "notes": ["Our DFT code projects the states on free atoms' orbitals, made orthogonal by Löwdin's method, and our own script averages over energy, so counts and shares are approximate.", "A shell's centre is the mean energy of the middle 80% of its filled states, over all its element's atoms, and its marks are the means around their 10% and 90% points. Its count includes its share of the bonds, so a formally empty shell has one too.", "Energies are from the Fermi level, and states are counted down to −12 eV, or −17 for Si 3p. A shell may have gaps between its marks, so its centre is a mean and needn't be a level. Weight in a distant band can pull a mark far out, and the centre too.", "Densities of states are of both spins, and are converged to about 5%, except beside narrow peaks and in dips. Those at the Fermi level are averaged over about 0.1 eV, so beside a steep edge they take in its tail.", "The rest of the states lies in shells that aren't named, such as most elements' outer s, or in no orbital, as between the atoms. Most metals' empty p shells aren't projected on, so their neighbours' counts and shares take in part of that weight.", "These states are calculated without spin–orbit coupling, which would split Pt 5d."], "structure": {"cell": {"a": 5.577, "b": 3.506, "c": 6.076, "beta": 90.03}, "sites": [["Pd", "1a", 0, 0, 0], ["Pd", "1a", 0.4991, 0, 0.8883], ["Pd", "1b", 0.0018, 0.5, 0.3818], ["Pt", "1b", 0.5015, 0.5, 0.5015], ["Si", "1a", 0.3253, 0, 0.2703], ["Si", "1a", 0.8201, 0, 0.6168], ["Si", "1b", 0.1769, 0.5, 0.7669], ["Si", "1b", 0.6782, 0.5, 0.1178]], "relaxed_in": "r²SCAN", "starting_structure": "a guess, made by putting other elements into another crystal's structure, and relaxing or resizing it with learned potentials"}, "values": {"filled_shells": {"Pd 4d": {"electrons_per_atom": 9.2, "centre_eV": -4.69, "lower_mark_eV": -6.9, "upper_mark_eV": -2.8}, "Pt 5d": {"electrons_per_atom": 8.9, "centre_eV": -4.98, "lower_mark_eV": -7.5, "upper_mark_eV": -2.7}, "Si 3p": {"electrons_per_atom": 2.7, "centre_eV": -4.67, "lower_mark_eV": -8.5, "upper_mark_eV": -1.3}}, "states_at_the_fermi_level_per_eV_per_atom": 0.25, "mean_states_per_eV_per_atom_in_ranges_from_the_fermi_level": {"−1.5 to 0 eV": 0.23, "−0.3 to 0 eV": 0.23, "0 to 0.3 eV": 0.27, "0 to 1.5 eV": 0.32}, "shares_at_the_fermi_level_percent": {"Si 3p": 45, "Pd 4d": 25, "Pt 5d": 9, "the rest": 20}, "states_at_the_fermi_level_per_eV_per_atom_of_its_element": {"Pd 4d": 0.17, "Pt 5d": 0.18, "Si 3p": 0.22}}, "ground_state": {"method": "r²SCAN", "program": "our DFT code", "energy_above_hull_meV_per_atom": 2, "magnetic_order": "none"}, "notes_on_the_results": {"notes": ["Within 1.5 eV of the Fermi level the density of states, per eV and atom and averaged over about 0.1 eV, is highest (0.40) at the upper end of that range. Within 1.5 eV of the Fermi level it is lowest (0.21) at −0.50 eV."]}, "run_times": {"this_property": ["Our DFT code, r²SCAN single point with density of states (8 atoms, 420 k-points, 2,508-point k-mesh for the density of states): 50 s on 16 vCPUs (AMD EPYC)."]}}